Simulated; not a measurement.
{"title": "Diffusion of S through Ta₄N₅, as an interstitial", "series": ["Light impurities in Ta₄N₅, between the sites", "S in conducting nitrides, between the sites"], "method": "Plane-wave PAW DFT in VASP 6.6.1, in a neutral periodic cell of the ideal crystal, of fixed size, with no spin–orbit coupling. The supercells have no spin, though PBEsol tested the guest's main structures for a moment. The learned potentials PET-MAD-S 1.6 and PET-OMat-S 1.0 proposed structures and shaped the optimiser's steps, and give none of the values. r²SCAN relaxed them with quicker settings: a coarse 2×2×2 k-mesh, a smearing of 0.2 eV, a cutoff of 400 eV, and softer PAW datasets, some with fewer semicore shells. Those also gave the guest's force constants, by central differences with the host held still. Its final energies are single points at 500 eV, with the recommended or harder datasets, on a 5×5×5 mesh in the coarse mesh's density (Harris's energy), extrapolated from a smearing of 0.1 eV to none. For those each structure was given any symmetry that it had within 0.1 Å, and stretched to those datasets' lattice, which was relaxed at 800 eV. r²SCAN+rVV10, PBEsol and RPBE gave single points at those structures on the coarse mesh, stretched to each one's own lattice (for r²SCAN+rVV10 only to first order, by the pressure), and take r²SCAN's correction for the mesh and its force constants. Each relaxed its own gases and elements.", "search": "Between them the potentials found 98 forms and tried 378 paths. r²SCAN's runs on those that could matter numbered 82 for single points, 2 for relaxations and 10 for searches for saddles. Each new saddle that converged was followed down to its ends. Twenty random cases were searched again, harder and from another seed but with the same potentials. They gave no path that was over 0.02 eV (1%) lower. The guest may push out a host atom that stays near, but the crystal has no other defect. In a real film, grain boundaries are often much faster than the lattice.", "definitions": "A migration barrier is the highest saddle of the lowest path found on which the guest can travel without end in those directions, over its lowest form. Directions are on the conventional cell's three axes. The diffusivity is a lone interstitial's, from harmonic transition-state theory for each hop found, summed over the crystal's network of them. It counts only the guest's own vibrations, and leaves out the host's, tunnelling, recrossing, expansion, melting and changes of phase. The theory fails where a barrier is under a few kT, and an error of 0.1 eV is 0.75 decades at 400 °C. The activation energy and D₀ are those of the tangent to ln D against 1/kT. The permeability is the interstitials' steady flux times a film's thickness, with 1 bar of each named gas on one side and no guest on the other. It assumes a dilute solution, surfaces in equilibrium with the gases, and that no compound of the guest forms, so under a reactive gas it's only a coefficient, to be scaled down to the guest's real activity. A relaxation volume is the defect's swelling of the crystal at a fixed shape: the rise in the cell's pressure times its volume, over the bulk modulus for an even scaling of the perfect crystal. A free crystal's can differ much where the crystal is anisotropic or its atoms shift under pressure, and a small one even in sign. The strain energy is roughly what the even swelling would release, and hasn't been taken off.", "known_errors": "We found no sound measurement for this sort of guest and host, so these values are unchecked. In tests, a still finer mesh moved barriers by up to 0.04 eV (3%) in eight cases, harder datasets at 600 eV by up to 0.01 eV (1%) in six, and a self-consistent density by as much in five. The fine mesh's own correction can be 0.2 eV (about 10%), so the path that the coarse one chose may not be quite the lowest. The cell's size wasn't tested. Relaxation volumes come from the coarse mesh, and were up to 12% off for five interstitials, and probably about 20% for copper's vacancy, though one doubtful test gave 50%. A hop that seemed to lie well under the highest had only one single point, which can miss its top.", "doubts": ["Some of these results are doubtful; see the notes after them."], "host": {"name": "Ta₄N₅", "structure": "rock salt with ordered vacancies on a fifth of the metal sites", "space_group": "I4/m (87)", "r²SCAN lattice constants, Å": [6.871, 6.871, 4.273], "r²SCAN bulk modulus, under a uniform stretch with no relaxation, GPa": 336, "supercell": "135 sites, about 13 Å or more from their images", "formation energy, eV per atom": {"r²SCAN": -1.24, "r²SCAN+rVV10": -1.31, "PBEsol": -1.26, "RPBE": -0.89}, "r²SCAN mean Bader charges, e": {"Ta": 2.13, "N": -1.7}}, "traps": "In r²SCAN, the N vacancy binds this guest by 4.09 eV. In r²SCAN, the Ta vacancy binds this guest by 0.46 eV. With vacancies in equilibrium, r²SCAN has at most about 10^-10 of the guests as interstitials at 400 °C. So a measured diffusivity would be that much lower, unless the guest moves faster with vacancies, which wasn't calculated. Such traps lower the effective diffusivity, but not the steady permeation by interstitials.", "values": {"migration barrier along [0 0 1], eV": {"static": {"r²SCAN": 3.7, "r²SCAN+rVV10": 3.92, "PBEsol": 3.89, "RPBE": 3.33}, "with zero-point energies": {"r²SCAN": 3.69, "r²SCAN+rVV10": 3.9, "PBEsol": 3.87, "RPBE": 3.31}}, "migration barrier in all three dimensions, eV": {"static": {"r²SCAN": 5.09, "r²SCAN+rVV10": 5.29, "PBEsol": 5.5, "RPBE": 4.89}, "with zero-point energies": {"r²SCAN": 5.07, "r²SCAN+rVV10": 5.27, "PBEsol": 5.48, "RPBE": 4.87}}, "agreement": "r²SCAN, r²SCAN+rVV10, PBEsol and RPBE put the lowest static barrier from 3.33 to 3.92 eV, a spread of 16% of r²SCAN's value.", "diffusivity in the fastest direction": {"direction, in r²SCAN at 400 °C": "along [0 0 1]", "log₁₀ D, with D in m²/s": {"100 °C": {"r²SCAN": -55.1, "r²SCAN+rVV10": -58.0, "PBEsol": -58.1, "RPBE": -50.5}, "400 °C": {"r²SCAN": -32.8, "r²SCAN+rVV10": -34.4, "PBEsol": -34.6, "RPBE": -30.2}, "800 °C": {"r²SCAN": -22.4, "r²SCAN+rVV10": -23.4, "PBEsol": -23.6, "RPBE": -20.8}}, "activation energy at 400 °C, eV": {"r²SCAN": 3.71, "r²SCAN+rVV10": 3.93, "PBEsol": 3.93, "RPBE": 3.37}, "log₁₀ D₀ at 400 °C, with D₀ in m²/s": {"r²SCAN": -5.0, "r²SCAN+rVV10": -5.0, "PBEsol": -5.1, "RPBE": -5.0}}, "diffusivity in the slowest direction": {"direction, in r²SCAN at 400 °C": "within the (0 0 1) plane", "log₁₀ D, with D in m²/s": {"100 °C": {"r²SCAN": -74.2, "r²SCAN+rVV10": -76.8, "PBEsol": -79.7, "RPBE": -71.5}, "400 °C": {"r²SCAN": -43.5, "r²SCAN+rVV10": -44.9, "PBEsol": -46.6, "RPBE": -42.0}, "800 °C": {"r²SCAN": -29.3, "r²SCAN+rVV10": -30.1, "PBEsol": -31.3, "RPBE": -28.3}}, "activation energy at 400 °C, eV": {"r²SCAN": 5.1, "r²SCAN+rVV10": 5.29, "PBEsol": 5.49, "RPBE": 4.9}, "log₁₀ D₀ at 400 °C, with D₀ in m²/s": {"r²SCAN": -5.3, "r²SCAN+rVV10": -5.3, "PBEsol": -5.5, "RPBE": -5.3}}, "log₁₀ of the permeability in the fastest direction, in atoms m⁻¹ s⁻¹": {"under S₂": {"100 °C": {"r²SCAN": -78.9, "r²SCAN+rVV10": -77.9, "PBEsol": -79.4, "RPBE": -80.2}, "400 °C": {"r²SCAN": -35.7, "r²SCAN+rVV10": -35.1, "PBEsol": -36.1, "RPBE": -36.5}, "800 °C": {"r²SCAN": -15.6, "r²SCAN+rVV10": -15.2, "PBEsol": -15.9, "RPBE": -16.1}}, "under H₂S and H₂": {"100 °C": {"r²SCAN": -86.8, "r²SCAN+rVV10": -85.8, "PBEsol": -89.3, "RPBE": -87.6}, "400 °C": {"r²SCAN": -39.0, "r²SCAN+rVV10": -38.5, "PBEsol": -40.5, "RPBE": -39.5}, "800 °C": {"r²SCAN": -16.8, "r²SCAN+rVV10": -16.4, "PBEsol": -17.7, "RPBE": -17.1}}}}, "the lowest form, in r²SCAN": {"form": "The guest lies 1.37 Å from the nearest site, which is one of N. Site with no atom of its own within 0.7 Å: N (1.4 Å from the guest). An atom of N (2.3 Å from the guest) lies off the sites, or shares one.", "guest's nearest atoms' distances, Å": {"N": [2.35, 2.5, 2.5, 2.5, 2.5, 2.92], "Ta": [2.43, 2.43, 2.43, 2.43]}, "guest's Bader charge, e": -0.74, "guest's Bader volume, Å³": 14.2, "quanta of the guest's vibrations, meV": [49, 49, 56], "relaxation volume, Å³": 9.0, "strain energy of the fixed cell, eV": 0.06, "atoms around the guest (x y z from it, Å)": "N 0.00 0.00 2.35; Ta -0.70 -1.85 1.41; Ta -1.85 0.70 1.41; Ta 1.85 -0.70 1.41; Ta 0.70 1.85 1.41; N -2.27 0.69 -0.79; N -0.69 -2.27 -0.79; N 0.69 2.27 -0.79; N 2.27 -0.69 -0.79; N 0.00 0.00 -2.92; Ta -2.79 -1.53 -0.80; Ta -1.53 2.79 -0.80; Ta 1.53 -2.79 -0.80; Ta 2.79 1.53 -0.80; N 1.28 -2.78 1.35; N -1.28 2.78 1.35; N 2.78 1.28 1.35; N -2.78 -1.28 1.35"}, "the highest saddle for travel along [0 0 1], in r²SCAN": {"on a hop in which": "the guest moves 2.74 Å and an atom of N moves 1.96 Å", "form": "The guest is on a site of N, 0.26 Å from its centre. An atom of N (1.6 Å from the guest) lies off the sites, or shares one.", "guest's nearest atoms' distances, Å": {"N": [1.62]}, "guest's Bader charge, e": -0.19, "guest's Bader volume, Å³": 16.2, "quanta of the guest's vibrations across the path, meV": [53, 75], "relaxation volume, Å³": 21.6, "strain energy of the fixed cell, eV": 0.32, "atoms around the guest (x y z from it, Å)": "N 1.49 0.60 0.24; Ta -2.09 1.05 -0.14; Ta -0.71 -2.24 -0.16; Ta 1.00 2.44 -0.25; Ta 2.49 -1.04 -0.18; N -2.58 -1.19 -0.14; N -1.99 0.74 1.99; N -0.42 -2.13 1.98; N -1.95 0.72 -2.26; N -0.42 -2.08 -2.26; N -1.11 2.93 -0.16; N 1.46 -2.79 -0.13; N 0.82 2.32 2.03; N 2.44 -0.68 2.05; N 2.34 -0.54 -2.23; N 0.85 2.21 -2.32"}, "the highest saddle for travel in all three dimensions, in r²SCAN": {"on a hop in which": "an atom of Ta moves 2.8 Å", "form": "The guest lies 1.43 Å from the nearest site, which is one of N. Site with no atom of its own within 0.7 Å: Ta (1.6 Å from the guest). An atom of Ta (2.4 Å from the guest) lies off the sites, or shares one.", "guest's nearest atoms' distances, Å": {"N": [1.73, 2.04]}, "guest's Bader charge, e": -0.05, "guest's Bader volume, Å³": 14.1, "quanta of the guest's vibrations, meV": [37, 48, 52], "relaxation volume, Å³": 20.8, "strain energy of the fixed cell, eV": 0.3, "atoms around the guest (x y z from it, Å)": "N -1.31 0.41 1.06; N 1.45 -0.55 -1.33; Ta 0.17 0.35 -2.41; Ta 0.10 -2.20 -1.07; Ta 1.82 1.80 -0.91; N -0.34 2.46 -1.17; N 1.59 1.96 1.16; N 0.22 -2.53 1.12; Ta -0.66 2.59 0.93; Ta -1.92 -1.87 0.96; N -2.03 -1.79 -1.06; N 0.86 -0.28 3.14; N 3.03 -0.91 1.08; Ta -1.10 0.49 3.26"}, "path": {"about": "These hops can be repeated without end, with any steps between forms that differ by under 0.35 Å, which are taken to have no barrier and aren't listed. Energies here are r²SCAN's with the quicker settings, which can be 0.1 eV or more off, over form A, which is the lowest. A form with no energy wasn't fully relaxed in DFT, and its shape may be a learned potential's.", "forms": {"A": {"energy, eV": 0.0, "form": "The guest lies 1.37 Å from the nearest site, which is one of N. Site with no atom of its own within 0.7 Å: N (1.4 Å from the guest). An atom of N (2.3 Å from the guest) lies off the sites, or shares one.", "guest's nearest atoms' distances, Å": {"N": [2.35, 2.5, 2.5, 2.5, 2.5, 2.92], "Ta": [2.43, 2.43, 2.43, 2.43]}}, "B": {"energy, eV": null, "form": "The guest lies 1.31 Å from the nearest site, which is one of N.", "guest's nearest atoms' distances, Å": {"N": [1.72]}}}, "hops": [{"from": "A", "to": "B", "top, eV": null, "note": "No saddle was shown to join these forms. The path is a learned potential's or a straight one, which DFT checked only by single points."}, {"from": "B", "to": "A", "top, eV": null, "note": "No saddle was shown to join these forms. The path is a learned potential's or a straight one, which DFT checked only by single points."}, {"from": "A", "to": "A", "in which": "the guest moves 2.74 Å and an atom of N moves 1.96 Å", "top, eV": 3.37}]}, "notes_on_the_results": {"doubts": ["This crystal has empty places, and in the lowest interstitial at least one of its atoms has left its own site, which may take a high barrier. By the quicker settings, the guest in the undisturbed crystal lies about 0.6 eV higher, and would have a higher solution energy, a stronger binding to vacancies and perhaps a lower barrier, by up to that much.", "The fixed cell holds 0.32 eV of strain with the highest saddle, and in a larger one its energy would probably be lower by half of that or more.", "The fixed cell holds 0.30 eV of strain with the highest saddle of a further direction, and in a larger one its energy would probably be lower by half of that or more.", "At a limiting saddle it's mostly the host's atoms that move, so its prefactor assumes a quantum of 20 meV for them.", "So high a barrier has many rival paths, and may be too high."]}, "run_times": ["a perfect crystal, relaxed in r²SCAN in VASP, 3 runs (1 to 9 atoms): 60 to 4,619 s each on 32 vCPUs (AMD EPYC).", "a perfect crystal, relaxed in PBEsol in VASP, 2 runs (1 to 9 atoms): 65 to 3,890 s each on 32 vCPUs (AMD EPYC, Intel Xeon).", "a perfect crystal, relaxed in RPBE in VASP, 2 runs (1 to 9 atoms): 53 to 4,510 s each on 32 vCPUs (AMD EPYC).", "a perfect crystal, relaxed in r²SCAN+rVV10 in VASP, 2 runs (1 to 9 atoms): 73 to 2,811 s each on 32 vCPUs (AMD EPYC).", "a reference gas, relaxed in r²SCAN in VASP, with its vibrations, 4 runs (2 to 3 atoms): 197 to 384 s each on 16 vCPUs (AMD EPYC).", "a reference gas, relaxed in PBEsol in VASP, with its vibrations, 4 runs (2 to 3 atoms): 131 to 232 s each on 16 vCPUs (AMD EPYC).", "a reference gas, relaxed in RPBE in VASP, with its vibrations, 4 runs (2 to 3 atoms): 90 to 222 s each on 16 vCPUs (AMD EPYC, Intel Xeon).", "a reference gas, relaxed in r²SCAN+rVV10 in VASP, with its vibrations, 4 runs (2 to 3 atoms): 550 to 1,448 s each on 16 vCPUs (AMD EPYC, Intel Xeon).", "single points in r²SCAN and r²SCAN+rVV10 in VASP, with Bader charges by critic2, and r²SCAN's levels on the fine mesh, 7 runs (135 to 136 atoms): 3,514 to 13,202 s each on 32 vCPUs (AMD EPYC, Intel Xeon).", "a PBEsol single point in VASP, on the coarse mesh, 7 runs (135 to 136 atoms): 944 to 1,899 s each on 16 vCPUs (AMD EPYC, Intel Xeon).", "a RPBE single point in VASP, on the coarse mesh, 7 runs (135 to 136 atoms): 1,040 to 2,355 s each on 16 vCPUs (AMD EPYC, Intel Xeon).", "a search for forms and paths with the learned potential PET-MAD-S 1.6, which only proposes structures (136 atoms): 4,499 s on 8 vCPUs (AMD EPYC).", "a search for forms and paths with the learned potential PET-OMat-S 1.0, which only proposes structures (136 atoms): 2,674 s on 8 vCPUs (AMD EPYC).", "the choice of the next runs, with any further paths from the learned potential PET-MAD-S 1.6, 13 runs: 3 to 648 s each on 4 vCPUs (AMD EPYC, Intel Xeon).", "a r²SCAN single point in VASP, to screen a proposed structure, 82 runs (136 atoms): 600 to 2,062 s each on 16 vCPUs (AMD EPYC, Intel Xeon).", "a r²SCAN relaxation in VASP, with the guest's force constants, 2 runs (136 atoms): 4,083 to 7,821 s each on 32 vCPUs (AMD EPYC).", "a r²SCAN search for a saddle in VASP, with the guest's force constants and a descent to its ends, 10 runs (136 atoms): 5,767 to 26,397 s each on 32 vCPUs (AMD EPYC, Intel Xeon).", "PBEsol single points in VASP, with and without spin, 2 runs (136 atoms): 2,553 to 3,103 s each on 16 vCPUs (AMD EPYC)."]}